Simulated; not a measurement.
{"material": "F-43m ZnTe(110) on F-43m BN(110)", "family": "junctions of semiconductors and insulators", "design": {"substrate": "BN F-43m", "film": "ZnTe", "fit": 1}, "method": "One abrupt interface between two stoichiometric slabs in vacuum, at 0 K, with the film strained to the substrate. Each crystal was relaxed beforehand in r²SCAN+rVV10 in VASP. The learned potential PET-MAD ranked its faces and endings, and with D3 chose the arrangement, and but for a ferromagnet set the film's thinning and inner displacements and each slab's far face, which DFT holds as they are. r²SCAN+rVV10 in our DFT code (PAW, 480 eV, dipole correction) relaxed up to 6 Å on each side of the interface, and the same atoms of each slab alone, for up to three pairs of endings. The values are those of the pair with the highest work of separation less what its two cuts cost in the potential. Band edges are those of the unstrained bulk crystals in HSE06, plus any spin–orbit shift from r²SCAN in VASP, lined up by the atoms' potentials in each slab's middle, and followed to the interface along any field there.", "check_against_measurements": {"summary": "The valence offsets were compared with published measurements on 103 pairs, whatever face was measured, and the conduction offsets on 40, many of them derived from measured gaps. They were 0.91 and 0.93 eV off (root mean square). Half of the valence offsets were within 0.38 eV, but 19 missed by over 1 eV, and the worst by 3.9 eV. Sorted afterwards, those with a face that is said to be made neutral by a partly filled plane, or with a warning of a field, did no better than predicting no change, and those with a gap of over 6 eV were about 1.2 eV off. The work and the dipole are unchecked. About a fifth of the library was added after this comparison: most of its magnets, ordered alloys and semimetals, every crystal of over 24 atoms, and those with Pr, Nd or a noble gas.", "properties": {"valence offset": {"bar": "missed, with a mean error in a change of 0.92 eV, against a bar of 0.35 and 1.76 for predicting no change", "least_change_taken_as_resolved": "0.95 eV"}, "conduction offset": {"bar": "missed, with a mean error in a change of 0.70 eV, against a bar of 0.35 and 1.42 for predicting no change", "least_change_taken_as_resolved": "0.95 eV"}}}, "known_limit": "Our DFT code often warns that a k-mesh, which is shifted off Γ, lacks the crystal's symmetry. For 107 bulk crystals with that warning, the HSE06 gaps were within 0.1 eV of VASP's. Its effect on the slabs is untested.", "warnings": ["Nothing tests whether the two crystals would react, or whether this interface could be grown. Other faces, endings or oxygen contents can give very different values."], "substrate": {"formula": "BN", "space_group": "F-43m", "lattice_lengths_A": [3.611, 3.611, 3.611], "face": "(110)", "cells_in_the_ending": 1, "outer_planes_before_relaxing": "BN, BN at 1.3 Å, BN at 2.6 Å", "hse06_gap_eV": 5.79, "spin_orbit_coupling_included": false, "bare_ionisation_energy_eV": 7.96, "bare_electron_affinity_eV": 2.17}, "film": {"formula": "ZnTe", "space_group": "F-43m", "lattice_lengths_A": [6.085, 6.085, 6.085], "face": "(110)", "cells_in_the_ending": 1, "outer_planes_before_relaxing": "ZnTe, ZnTe at 2.2 Å", "hse06_gap_eV": 2.03, "spin_orbit_coupling_included": true, "bare_ionisation_energy_eV": 5.39, "bare_electron_affinity_eV": 3.35}, "fit": "1 cell of ZnTe(110) on 3 of BN(110), with [1-10] along [1-1-2], in 27.7 Å² and 84 atoms; the film is strained by +2.8% and +2.8% in the plane and −1.6% along its normal", "values": {"valence_offset_eV": 2.21, "conduction_offset_eV": -1.55, "work_of_separation_J_per_m2": 0.27, "shortest_distance_across_A": 3.11, "interface_dipole_eV": -0.36, "alignment": "straddling (type I), with the lower conduction edge in ZnTe and the higher valence edge in ZnTe"}, "standard_errors": {}, "definitions": {"valence_offset_eV": "The film's valence edge less the substrate's.", "conduction_offset_eV": "The film's conduction edge less the substrate's.", "work_of_separation_J_per_m2": "The energy to part the interface into two relaxed slabs, with the film still strained.", "shortest_distance_across_A": "The shortest distance between an atom of the substrate and one of the film.", "interface_dipole_eV": "How far joining raises the film's levels against the substrate's, from where a common vacuum level puts them."}, "search": ["the learned potential PET-MAD, with D3's dispersion, relaxed 32 placings, and has a work of separation of 0.27 J/m² for this one", "BN ends, before relaxing and in one cell of its face, in BN, BN at 1.3 Å, BN at 2.6 Å", "ZnTe ends, before relaxing and in one cell of its face, in ZnTe, ZnTe at 2.2 Å"], "other_endings": [], "bonding": "shortest distance across 3.11 Å (Te–B, the film's atom first); contacts within 1.17 times their covalent radii and 0.7 Å of both atoms' shortest: none", "structure": {"cell_A": [[2.553, 3.611, 0.0], [-5.106, 3.611, 0.0], [0.0, 0.0, 46.08]], "symbols": "B N B N B N B N B N B N B N B N B N B N B N B N B N B N B N B N B N B N B N B N B N B N B N B N B N B N B N B N B N B N B N B N B N Zn Te Zn Te Zn Te Zn Te Zn Te Zn Te Zn Te Zn Te Zn Te", "substrate_atoms": 66, "positions_from_the_learned_potential_A": [[-2.55, 7.03, 6.97], [-3.83, 2.76, 6.75], [-1.28, 5.41, 7.97], [-2.55, 4.53, 7.99], [-2.55, 3.61, 9.31], [-1.28, 6.32, 9.3], [-1.28, 5.42, 10.57], [-2.55, 4.51, 10.57], [-2.55, 7.22, 11.84], [-1.28, 6.32, 11.84], [-1.28, 5.42, 13.12], [-2.55, 4.51, 13.12], [-2.55, 3.61, 14.39], [-3.83, 2.71, 14.39], [-1.28, 5.42, 15.67], [-2.55, 4.51, 15.67], [-2.55, 3.61, 16.92], [-1.28, 6.32, 16.94], [-1.28, 5.41, 18.26], [-2.55, 4.53, 18.25], [-2.56, 3.42, 19.27], [-3.83, 2.75, 19.48], [-0.0, 3.42, 6.97], [1.28, 2.76, 6.75], [-3.83, 5.41, 7.97], [-0.0, 0.92, 7.99], [-2.55, 7.22, 9.31], [1.28, 2.71, 9.3], [-3.83, 5.42, 10.57], [0.0, 0.9, 10.57], [0.0, 3.61, 11.84], [1.28, 2.71, 11.84], [-3.83, 5.42, 13.12], [0.0, 0.9, 13.12], [-5.11, 3.61, 14.39], [1.28, 2.71, 14.39], [-3.83, 5.42, 15.67], [0.0, 0.9, 15.67], [-2.55, 7.22, 16.93], [1.28, 2.71, 16.94], [-3.83, 5.41, 18.25], [0.0, 0.92, 18.25], [-2.55, 7.05, 19.3], [1.27, 2.76, 19.48], [-2.55, 3.42, 6.97], [-1.28, 2.76, 6.75], [-1.28, 1.8, 7.97], [-0.0, 4.53, 7.99], [0.0, 3.61, 9.31], [-1.28, 2.71, 9.3], [-1.28, 1.81, 10.57], [0.0, 4.51, 10.57], [-2.55, 3.61, 11.84], [-1.28, 2.71, 11.84], [-1.28, 1.81, 13.12], [0.0, 4.51, 13.12], [0.0, 3.61, 14.39], [-1.28, 2.71, 14.39], [-1.28, 1.81, 15.67], [0.0, 4.51, 15.67], [0.0, 3.61, 16.92], [-1.28, 2.71, 16.94], [-1.27, 1.8, 18.26], [0.0, 4.54, 18.24], [0.0, 3.42, 19.26], [-1.28, 2.77, 19.48], [0.11, 3.36, 38.63], [-0.19, 0.87, 39.33], [-4.11, 3.63, 37.14], [-1.59, 4.56, 37.07], [-0.27, 3.62, 34.95], [-0.3, 0.94, 34.98], [-4.11, 3.63, 32.86], [-1.59, 4.55, 32.86], [-0.28, 3.63, 30.74], [-0.31, 0.94, 30.74], [-4.11, 3.63, 28.62], [-1.59, 4.55, 28.62], [-0.27, 3.62, 26.52], [-0.3, 0.93, 26.51], [-4.11, 3.62, 24.33], [-1.6, 4.55, 24.42], [0.09, 3.39, 22.82], [-0.21, 0.91, 22.19]], "relaxed_positions_A": [[-2.55, 7.03, 6.97], [-3.83, 2.76, 6.75], [-1.28, 5.41, 7.97], [-2.55, 4.53, 7.99], [-2.55, 3.61, 9.31], [-1.28, 6.32, 9.3], [-1.28, 5.42, 10.57], [-2.55, 4.51, 10.57], [-2.55, 7.22, 11.84], [-1.28, 6.32, 11.84], [-1.28, 5.42, 13.12], [-2.55, 4.51, 13.12], [-2.55, 3.61, 14.39], [-3.83, 2.71, 14.39], [-1.28, 5.42, 15.67], [-2.55, 4.51, 15.67], [-2.55, 3.6, 16.93], [-1.28, 6.31, 16.94], [-1.28, 5.41, 18.27], [-2.56, 4.53, 18.25], [-2.56, 3.42, 19.28], [-3.83, 2.75, 19.49], [-0.0, 3.42, 6.97], [1.28, 2.76, 6.75], [-3.83, 5.41, 7.97], [-0.0, 0.92, 7.99], [-2.55, 7.22, 9.31], [1.28, 2.71, 9.3], [-3.83, 5.42, 10.57], [0.0, 0.9, 10.57], [0.0, 3.61, 11.84], [1.28, 2.71, 11.84], [-3.83, 5.42, 13.12], [0.0, 0.9, 13.12], [-5.11, 3.61, 14.39], [1.28, 2.71, 14.39], [-3.83, 5.42, 15.67], [0.0, 0.9, 15.67], [-2.55, 7.21, 16.94], [1.28, 2.7, 16.94], [-3.83, 5.4, 18.27], [-0.0, 0.91, 18.26], [-2.55, 7.05, 19.32], [1.27, 2.76, 19.48], [-2.55, 3.42, 6.97], [-1.28, 2.76, 6.75], [-1.28, 1.8, 7.97], [-0.0, 4.53, 7.99], [0.0, 3.61, 9.31], [-1.28, 2.71, 9.3], [-1.28, 1.81, 10.57], [0.0, 4.51, 10.57], [-2.55, 3.61, 11.84], [-1.28, 2.71, 11.84], [-1.28, 1.81, 13.12], [0.0, 4.51, 13.12], [0.0, 3.61, 14.39], [-1.28, 2.71, 14.39], [-1.28, 1.81, 15.67], [0.0, 4.51, 15.67], [0.0, 3.6, 16.93], [-1.28, 2.7, 16.94], [-1.27, 1.79, 18.27], [0.0, 4.53, 18.25], [0.0, 3.43, 19.27], [-1.28, 2.77, 19.49], [0.12, 3.35, 38.66], [-0.18, 0.86, 39.36], [-4.1, 3.62, 37.17], [-1.58, 4.55, 37.1], [-0.26, 3.61, 34.98], [-0.29, 0.93, 35.01], [-4.1, 3.62, 32.89], [-1.58, 4.54, 32.88], [-0.27, 3.62, 30.77], [-0.3, 0.93, 30.77], [-4.1, 3.62, 28.65], [-1.58, 4.54, 28.65], [-0.26, 3.61, 26.55], [-0.3, 0.93, 26.53], [-4.12, 3.62, 24.37], [-1.6, 4.56, 24.45], [0.08, 3.4, 22.86], [-0.22, 0.91, 22.23]], "largest_force_eV_per_A": 0.065}, "run_times": ["structure search with the learned potential PET-MAD and D3 (84 atoms): 251 s on 16 vCPUs (AMD EPYC).", "r²SCAN+rVV10 potentials and edges of a bulk crystal in our DFT code, 2 runs (2 atoms): 4 to 5 s each on 16 vCPUs (AMD EPYC).", "HSE06 band edges of a bulk crystal in our DFT code, 2 runs (2 atoms): 6 to 26 s each on 16 vCPUs (AMD EPYC, Intel Xeon).", "r²SCAN+rVV10 relaxation of a slab in our DFT code, 3 runs (18 to 84 atoms): 24 to 122 s each on 16 vCPUs (AMD EPYC, Intel Xeon).", "r²SCAN+rVV10 single point of a slab in our DFT code, 3 runs (18 to 84 atoms): 11 to 50 s each on 16 vCPUs (AMD EPYC)."]}